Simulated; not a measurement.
{"material": "P4₂/mnm GeO₂(110) on I-42d CuAlSe₂(101)", "family": "junctions of semiconductors and insulators", "design": {"substrate": "CuAlSe2", "film": "GeO2", "fit": 1}, "method": "One abrupt interface between two stoichiometric slabs in vacuum, at 0 K, with the film strained to the substrate. Indices are on the axes of each space group's standard setting. Each crystal was relaxed beforehand in r²SCAN+rVV10 in VASP. The learned potential PET-MAD ranked its faces and endings, and with D3 chose the arrangement, and but for magnetic metals and some other magnets set the film's thinning and inner displacements and each slab's far face, which DFT holds as they are. r²SCAN+rVV10 in our DFT code (PAW, 480 eV, dipole correction) relaxed up to 6 Å on each side of the interface, and the same atoms of each slab alone, for up to three pairs of endings. The values are those of the pair with the highest work of separation less the cost of its two cuts, which is the potential's less what the bare slabs gain in DFT. Band edges are those of the unstrained bulk crystals in HSE06, plus any spin–orbit shift from r²SCAN in VASP, lined up by the atoms' potentials in each slab's middle, and followed to the interface along any field there.", "check_against_measurements": {"summary": "The valence offsets were compared with published measurements on 103 pairs, whatever face was measured, and the conduction offsets on 40, many of them derived from measured gaps. They were 0.91 and 0.93 eV off (root mean square). Half of the valence offsets were within 0.38 eV, but 19 missed by over 1 eV, and the worst by 3.9 eV. Sorted afterwards, those with a face that is said to be made neutral by a partly filled plane, or with a warning of a field, did no better than predicting no change, and those with a gap of over 6 eV were about 1.2 eV off. The work and the dipole are unchecked. About a fifth of the library was added after this comparison: most of its magnets, ordered alloys and semimetals, every crystal of over 24 atoms, and those with Pr, Nd or a noble gas.", "properties": {"valence offset": {"bar": "missed, with a mean error in a change of 0.92 eV, against a bar of 0.35 and 1.76 for predicting no change", "least_change_taken_as_resolved": "0.95 eV"}, "conduction offset": {"bar": "missed, with a mean error in a change of 0.70 eV, against a bar of 0.35 and 1.42 for predicting no change", "least_change_taken_as_resolved": "0.95 eV"}}}, "known_limit": "Our DFT code often warns that a k-mesh, which is shifted off Γ, lacks the crystal's symmetry. For 107 bulk crystals with that warning, the HSE06 gaps were within 0.1 eV of VASP's. Its effect on the slabs is untested.", "warnings": ["Nothing tests how far the two crystals would react in time, or whether this interface could be grown. Other faces, endings or oxygen contents can give very different values."], "caution": "Some of these results are doubtful; see the notes after them.", "substrate": {"formula": "CuAlSe2", "space_group": "I-42d", "lattice_lengths_A": [5.575, 5.575, 11.013], "face": "(101)", "cells_in_the_ending": 1, "outer_planes_before_relaxing": "Se, Al at 0.6 Å, Se at 1.2 Å, Al at 1.9 Å", "on_the_relaxed_bare_face": "each element's outermost atom lies at a depth of 0.0 Å for Se, 1.3 Å for Al and 3.0 Å for Cu", "hse06_gap_eV": 2.31, "r2scan_rvv10_gap_without_spin_orbit_coupling_eV": 1.52, "spin_orbit_coupling_included": true, "bare_ionisation_energy_eV": 6.06, "bare_electron_affinity_eV": 3.75}, "film": {"formula": "GeO2", "space_group": "P4_2/mnm", "lattice_lengths_A": [4.4, 4.4, 2.875], "face": "(110)", "cells_in_the_ending": 1, "outer_planes_before_relaxing": "O, Ge₂O₂ at 1.2 Å, O at 2.4 Å", "on_the_relaxed_bare_face": "each element's outermost atom lies at a depth of 0.0 Å for O and 1.1 Å for Ge", "note": "The lattice lengths are the unstrained crystal's, and the bare levels the strained film's.", "hse06_gap_eV": 3.75, "r2scan_rvv10_gap_without_spin_orbit_coupling_eV": 2.51, "spin_orbit_coupling_included": true, "bare_ionisation_energy_eV": 9.54, "bare_electron_affinity_eV": 5.79}, "fit": "2 cells of GeO₂(110) on 1 of CuAlSe₂(101), with [001] along [010], in 34.4 Å² and 112 atoms; the film is strained by −0.8% and −3.0% in the plane and +1.3% along its normal", "values": {"valence_offset_eV": -3.45, "conduction_offset_eV": -2.01, "work_of_separation_J_per_m2": 1.1, "shortest_distance_across_A": 1.87, "interface_dipole_eV": 0.03, "alignment": "staggered (type II), with the lower conduction edge in GeO₂ and the higher valence edge in CuAlSe₂"}, "standard_errors": {"valence_offset_eV": 0.2, "conduction_offset_eV": 0.2, "interface_dipole_eV": 0.2}, "definitions": {"valence_offset_eV": "The film's valence edge less the substrate's.", "conduction_offset_eV": "The film's conduction edge less the substrate's.", "work_of_separation_J_per_m2": "The energy to part the interface into two relaxed slabs, with the film still strained.", "shortest_distance_across_A": "The shortest distance between an atom of the substrate and one of the film.", "interface_dipole_eV": "How far joining raises the film's levels against the substrate's, from where a common vacuum level puts them.", "standard_errors": "Rough allowances for tied endings, a field in a slab, charge in r²SCAN's bands or a semimetal's gap on the k-mesh. They aren't statistical, and leave out the method's own error."}, "search": ["the learned potential PET-MAD, with D3's dispersion, relaxed 32 placings of 2 pairs of endings, and has a work of separation of 1.18 J/m² for this one", "CuAlSe₂ ends, before relaxing and in one cell of its face, in Se, Al at 0.6 Å, Se at 1.2 Å, Al at 1.9 Å", "GeO₂ ends, before relaxing and in one cell of its face, in O, Ge₂O₂ at 1.2 Å, O at 2.4 Å"], "other_endings": ["in the same DFT with CuAlSe₂ ending in Cu, Se at 0.6 Å, Cu at 1.2 Å, Se at 1.9 Å, which ranks 0.40 J/m² behind: valence offset −2.79 eV, conduction offset −1.35 eV, dipole +0.91 eV and work of separation 0.71 J/m², with a bare ionisation energy of 5.85 eV for CuAlSe₂ and O–Cu nearest across (its joined cell's furthest atom, of Cu, moved 0.63 Å; less sure, for charge in r²SCAN's own bands)"], "bonding": "shortest distance across 1.87 Å (O–Al, the film's atom first); contacts within 1.17 times their covalent radii and 0.7 Å of both atoms' shortest: O–Al 5.8 per nm² at 1.87–2.02 Å, Ge–Se 2.9 per nm² at 2.39 Å", "structure": {"cell_A": [[5.575, 0.0, 0.0], [2.788, 6.172, 0.0], [0.0, 0.0, 57.6]], "symbols": "Cu Se Cu Se Al Se Al Se Cu Se Cu Se Al Se Al Se Cu Se Cu Se Al Se Al Se Cu Se Cu Se Al Se Al Se Cu Se Cu Se Al Se Al Se O Ge Ge O O O O Ge Ge O O O O Ge Ge O O O O Ge Ge O O O O Ge Ge O O O O Ge Ge O O O O Ge Ge O O O O Ge Ge O O O O Ge Ge O O O O Ge Ge O O O O Ge Ge O O O O Ge Ge O O O", "substrate_atoms": 40, "positions_from_the_learned_potential_A": [[5.46, 0.36, 7.94], [3.8, 1.66, 7.15], [5.23, 2.91, 8.49], [4.31, 5.21, 8.78], [2.89, 1.02, 9.23], [1.46, 2.84, 9.99], [2.79, 4.76, 10.59], [4.18, 0.42, 11.2], [5.57, 2.28, 11.82], [4.17, 4.13, 12.45], [5.58, 5.99, 13.07], [1.39, 1.68, 13.7], [2.79, 3.53, 14.32], [6.98, 5.39, 14.94], [5.58, 1.07, 15.56], [4.18, 2.93, 16.17], [5.58, 4.79, 16.8], [1.38, 0.47, 17.42], [2.79, 2.33, 18.05], [6.97, 4.2, 18.68], [2.79, 6.05, 19.29], [4.19, 1.73, 19.91], [5.58, 3.59, 20.53], [4.18, 5.44, 21.14], [2.79, 1.14, 21.78], [1.38, 2.99, 22.4], [2.79, 4.85, 23.02], [4.18, 0.54, 23.65], [5.58, 2.39, 24.26], [4.19, 4.25, 24.89], [5.58, 6.11, 25.51], [1.41, 1.82, 26.1], [2.9, 3.6, 26.85], [7.0, 5.48, 27.29], [5.51, 1.25, 27.94], [4.16, 3.03, 28.79], [5.53, 4.96, 29.15], [1.45, 0.64, 29.67], [2.59, 2.41, 30.76], [7.26, 4.74, 30.78], [4.0, 5.11, 50.45], [4.0, 2.02, 49.02], [2.61, 5.11, 49.35], [2.61, 3.17, 49.33], [2.61, 0.87, 49.32], [4.01, 5.1, 47.98], [4.0, 2.03, 47.22], [4.0, 5.11, 46.09], [2.61, 2.03, 45.97], [2.61, 0.15, 46.03], [2.61, 3.9, 46.02], [4.0, 2.03, 44.8], [4.0, 5.12, 44.1], [4.01, 2.03, 42.87], [2.61, 5.11, 42.87], [2.61, 3.23, 42.87], [2.61, 0.83, 42.87], [4.0, 5.11, 41.65], [4.0, 2.03, 40.95], [4.01, 5.11, 39.72], [2.61, 2.03, 39.72], [2.61, 0.14, 39.72], [2.61, 3.91, 39.72], [4.0, 2.03, 38.49], [4.0, 5.12, 37.8], [4.01, 2.02, 36.61], [2.58, 5.12, 36.6], [2.62, 3.23, 36.51], [2.62, 0.83, 36.55], [4.01, 5.16, 35.4], [4.05, 1.95, 34.6], [4.0, 5.12, 33.65], [2.6, 1.98, 33.52], [2.59, 0.08, 33.27], [2.67, 3.91, 33.49], [3.86, 2.04, 32.09], [6.79, 5.11, 50.45], [1.22, 2.02, 49.02], [5.4, 5.11, 49.35], [5.4, 3.17, 49.33], [5.4, 0.87, 49.32], [6.79, 5.1, 47.98], [1.22, 2.03, 47.22], [6.79, 5.11, 46.09], [5.4, 2.03, 45.97], [5.4, 0.15, 46.03], [5.4, 3.9, 46.02], [1.22, 2.03, 44.8], [6.79, 5.12, 44.1], [1.22, 2.03, 42.87], [5.4, 5.11, 42.87], [5.4, 3.23, 42.87], [5.4, 0.83, 42.87], [6.79, 5.11, 41.65], [1.22, 2.03, 40.95], [6.79, 5.11, 39.72], [5.4, 2.03, 39.72], [5.4, 0.14, 39.72], [5.4, 3.91, 39.72], [1.22, 2.03, 38.49], [6.79, 5.12, 37.8], [1.21, 2.03, 36.59], [5.42, 5.12, 36.6], [5.39, 3.24, 36.54], [5.39, 0.82, 36.59], [6.78, 5.13, 35.3], [1.17, 1.97, 34.64], [6.8, 5.04, 33.22], [5.39, 2.01, 33.27], [5.44, 0.11, 33.23], [5.32, 3.89, 33.32], [1.31, 2.11, 32.21]], "relaxed_positions_A": [[5.46, 0.36, 7.94], [3.8, 1.66, 7.15], [5.23, 2.91, 8.49], [4.31, 5.21, 8.78], [2.89, 1.02, 9.23], [1.46, 2.84, 9.99], [2.79, 4.76, 10.59], [4.18, 0.42, 11.2], [5.57, 2.28, 11.82], [4.17, 4.13, 12.45], [5.58, 5.99, 13.07], [1.39, 1.68, 13.7], [2.79, 3.53, 14.32], [6.98, 5.39, 14.94], [5.58, 1.07, 15.56], [4.18, 2.93, 16.17], [5.58, 4.79, 16.8], [1.38, 0.47, 17.42], [2.79, 2.33, 18.05], [6.97, 4.2, 18.68], [2.79, 6.05, 19.29], [4.19, 1.73, 19.91], [5.58, 3.59, 20.53], [4.18, 5.44, 21.14], [2.79, 1.14, 21.78], [1.38, 2.99, 22.4], [2.79, 4.85, 23.02], [4.18, 0.54, 23.65], [5.58, 2.39, 24.26], [4.19, 4.25, 24.89], [5.58, 6.11, 25.51], [1.4, 1.8, 26.12], [2.9, 3.58, 26.81], [7.0, 5.46, 27.3], [5.53, 1.21, 27.95], [4.14, 2.99, 28.8], [5.49, 4.94, 29.07], [1.44, 0.59, 29.76], [2.65, 2.38, 30.74], [7.29, 4.73, 30.71], [4.0, 5.12, 50.5], [4.0, 2.03, 49.08], [2.61, 5.12, 49.4], [2.61, 3.18, 49.39], [2.61, 0.89, 49.38], [4.01, 5.11, 48.03], [4.0, 2.04, 47.28], [4.0, 5.12, 46.15], [2.61, 2.04, 46.03], [2.61, 0.17, 46.09], [2.61, 3.91, 46.08], [4.0, 2.04, 44.85], [4.0, 5.13, 44.16], [4.0, 2.04, 42.93], [2.61, 5.12, 42.93], [2.61, 3.24, 42.93], [2.61, 0.84, 42.93], [4.0, 5.12, 41.7], [4.0, 2.04, 41.0], [4.0, 5.12, 39.78], [2.61, 2.04, 39.78], [2.61, 0.15, 39.78], [2.61, 3.93, 39.77], [4.0, 2.04, 38.55], [4.0, 5.13, 37.85], [4.01, 2.03, 36.63], [2.58, 5.13, 36.63], [2.62, 3.24, 36.58], [2.61, 0.85, 36.62], [4.01, 5.17, 35.44], [4.05, 1.99, 34.64], [4.0, 5.14, 33.68], [2.6, 2.01, 33.54], [2.6, 0.09, 33.31], [2.63, 3.95, 33.51], [3.86, 2.04, 32.13], [6.79, 5.12, 50.5], [1.22, 2.03, 49.08], [5.4, 5.12, 49.4], [5.4, 3.18, 49.39], [5.4, 0.89, 49.38], [6.79, 5.11, 48.03], [1.22, 2.04, 47.28], [6.79, 5.12, 46.15], [5.4, 2.04, 46.03], [5.4, 0.17, 46.09], [5.4, 3.91, 46.08], [1.22, 2.04, 44.85], [6.79, 5.13, 44.16], [1.22, 2.04, 42.93], [5.4, 5.12, 42.93], [5.4, 3.24, 42.93], [5.4, 0.84, 42.93], [6.79, 5.12, 41.7], [1.22, 2.04, 41.0], [6.79, 5.12, 39.78], [5.4, 2.04, 39.78], [5.4, 0.15, 39.78], [5.4, 3.93, 39.77], [1.22, 2.04, 38.55], [6.79, 5.13, 37.85], [1.21, 2.04, 36.61], [5.43, 5.13, 36.64], [5.39, 3.24, 36.61], [5.4, 0.84, 36.65], [6.78, 5.14, 35.4], [1.17, 1.97, 34.68], [6.79, 5.06, 33.02], [5.39, 2.03, 33.29], [5.42, 0.13, 33.25], [5.33, 3.92, 33.32], [1.32, 2.13, 32.24]], "largest_force_eV_per_A": 0.036}, "notes_on_the_results": {"warnings": ["In r²SCAN's narrower gaps the two crystals' bands overlap, so charge that passes between them may make the offsets too small."]}, "run_times": ["structure search with the learned potential PET-MAD and D3 (112 atoms): 262 s on 16 vCPUs (Intel Xeon).", "r²SCAN+rVV10 potentials and edges of a bulk crystal in our DFT code, 2 runs (6 to 8 atoms): 4 to 7 s each on 16 vCPUs (AMD EPYC).", "HSE06 band edges of a bulk crystal in our DFT code, 2 runs (6 to 8 atoms): 5 to 10 s each on 16 vCPUs (AMD EPYC).", "r²SCAN+rVV10 relaxation of a slab in our DFT code, 5 runs (40 to 112 atoms): 188 to 1,231 s each on 16 vCPUs (AMD EPYC, Intel Xeon).", "r²SCAN+rVV10 single point of a slab in our DFT code, 5 runs (40 to 112 atoms): 24 to 210 s each on 16 vCPUs (AMD EPYC, Intel Xeon)."]}